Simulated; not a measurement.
{"series": "Pairs of Zn on a site of Al with a defect on a site of O in α-Al2O3, at the charge -2", "what_changes": "the partner", "about": "These values are gathered from the members' own records, and the series may have further members that aren't given here. A pair of members is compared in the methods that have both. The methods disagree on it if two put it in opposite orders, each by more than any stated margin, and it's otherwise too close to tell if one is within that margin. Signs are counted likewise. A percentage is null where the mean size is within the margin. Agreement between methods doesn't show that they're right.", "quantities": [{"quantity": "the relaxation volume with the Fermi level tied to the valence band's edge, in Å³", "methods_and_checks": ["Plane-wave PAW DFT, from supercells' stresses, with each method on its own lattice. Against measurements, and as a share of their mean size, HSE06 missed the volumes of 12 dopants in Si, Ge, GaAs and diamond by 20% on average, the pressure shifts of 16 levels in Si, Ge, GaAs and InP by 19%, and the traceless dipoles of 6 defects in Si and diamond by 26%, with every clear sign right. Most of those levels' shifts are largely the band's own. No other host was checked, and so no oxide or nitride."], "members": [{"member": "F on a site of O", "HSE06": 12.3, "DD-r²SCAN": 11.5, "r²SCAN": 11.9, "HSEsol": 11.2}, {"member": "N on a site of O", "note": "In the search this pair lay above its separated parts at every Fermi level, so it isn't bound, and would last only while they can't move.", "HSE06": 10.2, "DD-r²SCAN": 10.0, "r²SCAN": 10.0}], "agreement": {"margin": 0.7, "all methods": {"on_each_member's_sign": {"agree": 2, "disagree": 0}, "on_each_pair's_order": {"agree": 1, "disagree": 0}}, "DD-r²SCAN against HSE06": {"on_each_member's_sign": {"agree": 2, "disagree": 0}, "on_each_pair's_order": {"agree": 1, "disagree": 0}, "mean_difference": -0.5, "mean_absolute_difference_as_percent_of_the_mean_size": 4.4, "mean_absolute_difference_in_changes_between_members_as_percent_of_their_mean_size": 28.6}, "r²SCAN against HSE06": {"on_each_member's_sign": {"agree": 2, "disagree": 0}, "on_each_pair's_order": {"agree": 1, "disagree": 0}, "mean_difference": -0.3, "mean_absolute_difference_as_percent_of_the_mean_size": 2.7, "mean_absolute_difference_in_changes_between_members_as_percent_of_their_mean_size": 9.5}}}]}